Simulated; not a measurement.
{"material": "R-3 MgTiO₃(10-14) on F-43m CdS(110)", "family": "junctions of semiconductors and insulators", "design": {"substrate": "CdS F-43m", "film": "MgTiO3", "fit": 1}, "method": "One abrupt interface between two stoichiometric slabs in vacuum, at 0 K, with the film strained to the substrate. Indices are on the axes of each space group's standard setting. Each crystal was relaxed beforehand in r²SCAN+rVV10 in VASP. The learned potential PET-MAD ranked its faces and endings, and with D3 chose the arrangement, and but for magnetic metals and some other magnets set the film's thinning and inner displacements and each slab's far face, which DFT holds as they are. r²SCAN+rVV10 in our DFT code (PAW, 480 eV, dipole correction) relaxed up to 6 Å on each side of the interface, and the same atoms of each slab alone, for up to three pairs of endings. The values are those of the pair with the highest work of separation less the cost of its two cuts, which is the potential's less what the bare slabs gain in DFT. Band edges are those of the unstrained bulk crystals in HSE06, plus any spin–orbit shift from r²SCAN in VASP, lined up by the atoms' potentials in each slab's middle, and followed to the interface along any field there.", "check_against_measurements": {"summary": "The valence offsets were compared with published measurements on 103 pairs, whatever face was measured, and the conduction offsets on 40, many of them derived from measured gaps. They were 0.91 and 0.93 eV off (root mean square). Half of the valence offsets were within 0.38 eV, but 19 missed by over 1 eV, and the worst by 3.9 eV. Sorted afterwards, those with a face that is said to be made neutral by a partly filled plane, or with a warning of a field, did no better than predicting no change, and those with a gap of over 6 eV were about 1.2 eV off. The work and the dipole are unchecked. About a fifth of the library was added after this comparison: most of its magnets, ordered alloys and semimetals, every crystal of over 24 atoms, and those with Pr, Nd or a noble gas.", "properties": {"valence offset": {"bar": "missed, with a mean error in a change of 0.92 eV, against a bar of 0.35 and 1.76 for predicting no change", "least_change_taken_as_resolved": "0.95 eV"}, "conduction offset": {"bar": "missed, with a mean error in a change of 0.70 eV, against a bar of 0.35 and 1.42 for predicting no change", "least_change_taken_as_resolved": "0.95 eV"}}}, "known_limit": "Our DFT code often warns that a k-mesh, which is shifted off Γ, lacks the crystal's symmetry. For 107 bulk crystals with that warning, the HSE06 gaps were within 0.1 eV of VASP's. Its effect on the slabs is untested.", "warnings": ["Nothing tests how far the two crystals would react in time, or whether this interface could be grown. Other faces, endings or oxygen contents can give very different values."], "caution": "Some of these results are doubtful; see the notes after them.", "substrate": {"formula": "CdS", "space_group": "F-43m", "lattice_lengths_A": [5.862, 5.862, 5.862], "face": "(110)", "cells_in_the_ending": 1, "outer_planes_before_relaxing": "CdS, CdS at 2.1 Å", "on_the_relaxed_bare_face": "each element's outermost atom lies at a depth of 0.0 Å for S and 0.7 Å for Cd", "hse06_gap_eV": 2.11, "r2scan_rvv10_gap_without_spin_orbit_coupling_eV": 1.5, "spin_orbit_coupling_included": true, "bare_ionisation_energy_eV": 6.7, "bare_electron_affinity_eV": 4.59}, "film": {"formula": "MgTiO3", "space_group": "R-3", "lattice_lengths_A": [5.045, 5.045, 13.805], "face": "(10-14)", "cells_in_the_ending": 1, "outer_planes_before_relaxing": "O, O₂ at 0.7 Å, MgTi at 1.1 Å, MgTi at 1.5 Å (the cut goes through a plane of O₂, and leaves it partly filled, with O)", "on_the_relaxed_bare_face": "each element's outermost atom lies at a depth of 0.0 Å for O, 1.0 Å for Ti and 1.1 Å for Mg", "note": "The lattice lengths are the unstrained crystal's, and the bare levels the strained film's.", "hse06_gap_eV": 5.27, "r2scan_rvv10_gap_without_spin_orbit_coupling_eV": 4.02, "spin_orbit_coupling_included": false, "bare_ionisation_energy_eV": 8.48, "bare_electron_affinity_eV": 3.22}, "fit": "2 cells of MgTiO₃(10-14) on 3 of CdS(110), with [20-2-1] along [1-1-2], in 72.9 Å² and 206 atoms; the film is strained by +0.6% and −3.3% in the plane and +1.3% along its normal", "values": {"valence_offset_eV": -1.98, "conduction_offset_eV": 1.18, "work_of_separation_J_per_m2": 0.65, "shortest_distance_across_A": 2.22, "interface_dipole_eV": -0.19, "alignment": "straddling (type I), with the lower conduction edge in CdS and the higher valence edge in CdS"}, "standard_errors": {}, "definitions": {"valence_offset_eV": "The film's valence edge less the substrate's.", "conduction_offset_eV": "The film's conduction edge less the substrate's.", "work_of_separation_J_per_m2": "The energy to part the interface into two relaxed slabs, with the film still strained.", "shortest_distance_across_A": "The shortest distance between an atom of the substrate and one of the film.", "interface_dipole_eV": "How far joining raises the film's levels against the substrate's, from where a common vacuum level puts them."}, "search": ["the learned potential PET-MAD, with D3's dispersion, relaxed 32 placings, and has a work of separation of 0.68 J/m² for this one", "CdS ends, before relaxing and in one cell of its face, in CdS, CdS at 2.1 Å", "MgTiO₃ ends, before relaxing and in one cell of its face, in O, O₂ at 0.7 Å, MgTi at 1.1 Å, MgTi at 1.5 Å (the cut goes through a plane of O₂, and leaves it partly filled, with O)"], "other_endings": [], "bonding": "shortest distance across 2.22 Å (O–Cd, the film's atom first); contacts within 1.17 times their covalent radii and 0.7 Å of both atoms' shortest: O–Cd 4.1 per nm² at 2.22–2.40 Å, Ti–S 1.4 per nm² at 2.66 Å, Mg–S 2.7 per nm² at 2.71–2.76 Å", "structure": {"cell_A": [[4.145, 5.862, 0.0], [-8.29, 5.862, 0.0], [0.0, 0.0, 56.0]], "symbols": "Cd S Cd S Cd S Cd S Cd S Cd S Cd S Cd S Cd S Cd S Cd S Cd S Cd S Cd S Cd S Cd S Cd S Cd S Cd S Cd S Cd S Cd S Cd S Cd S Cd S Cd S Cd S Cd S Cd S Cd S Cd S Cd S Cd S O O O Mg Ti Ti Mg O O O O O O Mg Ti Ti Mg O O O O O O Mg Ti Ti Mg O O O O O O Mg Ti Ti Mg O O O O O O Mg Ti Ti Mg O O O O O O Mg Ti Ti Mg O O O O O O Mg Ti Ti Mg O O O O O O Mg Ti Ti Mg O O O O O O Mg Ti Ti Mg O O O O O O Mg Ti Ti Mg O O O O O O Mg Ti Ti Mg O O O O O O Mg Ti Ti Mg O O O O O O Mg Ti Ti Mg O O O O O O Mg Ti Ti Mg O O O", "substrate_atoms": 66, "positions_from_the_learned_potential_A": [[-4.14, 6.3, 8.06], [-2.06, 7.45, 7.42], [-2.07, 8.83, 9.51], [-4.14, 10.28, 9.68], [-4.14, 5.91, 11.75], [-2.07, 7.37, 11.65], [-2.07, 8.79, 13.76], [-4.15, 10.26, 13.76], [-4.15, 5.86, 15.83], [-2.07, 7.33, 15.83], [-2.07, 8.79, 17.9], [-4.15, 10.26, 17.9], [-4.15, 5.86, 19.98], [-2.07, 7.33, 19.98], [-2.07, 8.79, 22.05], [-4.15, 10.26, 22.05], [-4.27, 5.87, 24.1], [-2.13, 7.24, 24.05], [-2.3, 8.52, 26.25], [-4.1, 10.3, 26.16], [-4.41, 5.51, 27.96], [-2.35, 6.89, 28.11], [0.01, 0.44, 8.06], [-6.21, 7.45, 7.42], [2.08, 2.96, 9.51], [0.01, 4.42, 9.68], [0.0, 0.05, 11.75], [-6.21, 7.37, 11.65], [2.07, 2.93, 13.76], [0.0, 4.4, 13.76], [0.0, 0.0, 15.83], [-6.22, 7.33, 15.83], [2.07, 2.93, 17.9], [0.0, 4.4, 17.9], [0.0, 0.0, 19.98], [-6.22, 7.33, 19.98], [2.07, 2.93, 22.05], [0.0, 4.4, 22.05], [-8.26, 5.9, 24.08], [-6.24, 7.43, 24.22], [-6.16, 8.86, 26.38], [0.15, 4.57, 26.22], [-0.01, 0.47, 27.79], [-6.09, 7.36, 28.44], [0.01, 6.3, 8.06], [-2.06, 1.59, 7.42], [-2.07, 2.96, 9.51], [-4.14, 4.42, 9.68], [0.0, 5.91, 11.75], [-2.07, 1.51, 11.65], [-2.07, 2.93, 13.76], [-4.15, 4.4, 13.76], [0.0, 5.86, 15.83], [-2.07, 1.47, 15.83], [-2.07, 2.93, 17.9], [-4.15, 4.4, 17.9], [0.0, 5.86, 19.98], [-2.07, 1.47, 19.98], [-2.07, 2.93, 22.05], [-4.15, 4.4, 22.05], [0.05, 5.94, 24.07], [-2.02, 1.53, 24.13], [-1.99, 3.29, 26.0], [-4.37, 4.13, 25.95], [0.1, 6.42, 27.97], [-2.03, 1.98, 28.11], [-0.1, 1.66, 48.58], [3.27, 4.88, 47.93], [-1.76, 4.04, 47.96], [-5.68, 8.87, 47.46], [-3.62, 3.1, 47.6], [-0.68, 2.74, 47.28], [1.64, 5.64, 47.02], [-2.38, 1.73, 46.96], [0.89, 3.77, 46.88], [0.11, 1.07, 46.08], [-0.27, 5.89, 45.9], [-1.1, 3.3, 45.2], [2.22, 5.25, 45.11], [-1.6, 1.36, 44.85], [0.43, 4.23, 44.84], [-4.92, 9.82, 44.41], [-2.86, 3.94, 44.42], [1.6, 2.96, 44.12], [0.77, 7.84, 44.06], [-0.04, 5.25, 43.36], [-0.46, 1.25, 43.16], [2.91, 4.51, 42.44], [-2.09, 3.55, 42.43], [-5.93, 8.42, 42.09], [0.3, 8.42, 42.09], [-0.94, 2.26, 41.68], [1.14, 5.19, 41.68], [1.44, 7.13, 41.35], [0.59, 3.24, 41.34], [-0.19, 0.64, 40.61], [-0.62, 5.42, 40.42], [-1.4, 2.82, 39.69], [1.9, 4.79, 39.68], [2.2, 6.73, 39.35], [0.14, 3.79, 39.35], [-5.25, 9.37, 38.94], [-3.17, 3.5, 38.94], [1.28, 2.51, 38.6], [0.43, 7.41, 38.59], [-0.35, 4.81, 37.87], [-0.77, 0.8, 37.68], [2.59, 4.07, 36.95], [-2.4, 3.1, 36.94], [-6.24, 7.97, 36.61], [-0.02, 7.97, 36.6], [-1.26, 1.82, 36.19], [0.82, 4.74, 36.19], [1.12, 6.68, 35.86], [0.28, 2.79, 35.85], [3.63, 6.05, 35.13], [-0.93, 4.98, 34.93], [-1.73, 2.38, 34.22], [1.57, 4.34, 34.16], [1.9, 6.29, 33.85], [-0.19, 3.33, 33.88], [-5.56, 8.92, 33.43], [-3.51, 3.01, 33.49], [0.97, 2.07, 33.13], [0.13, 6.92, 33.09], [-0.73, 4.35, 32.4], [3.04, 6.23, 32.17], [2.31, 3.55, 31.43], [-2.73, 2.61, 31.39], [-6.61, 7.51, 31.1], [-0.31, 7.47, 31.1], [-1.49, 1.38, 30.63], [0.57, 4.27, 30.92], [0.65, 6.12, 30.28], [-0.07, 2.44, 30.46], [3.28, 5.59, 29.71], [-4.25, 4.59, 48.58], [-0.88, 7.81, 47.93], [-5.9, 6.97, 47.96], [-1.54, 5.94, 47.46], [-7.76, 6.03, 47.6], [-4.83, 5.67, 47.28], [-2.51, 8.57, 47.02], [-6.52, 4.66, 46.96], [-3.26, 6.7, 46.88], [-4.04, 4.0, 46.08], [-4.41, 8.82, 45.9], [-5.25, 6.23, 45.2], [-1.92, 8.19, 45.11], [-5.75, 4.29, 44.85], [-3.71, 7.16, 44.84], [-0.77, 6.89, 44.41], [-7.0, 6.87, 44.42], [-2.54, 5.89, 44.12], [-3.37, 10.77, 44.06], [-4.19, 8.18, 43.36], [-4.6, 4.18, 43.16], [-1.24, 7.44, 42.44], [-6.23, 6.48, 42.43], [-1.78, 5.49, 42.09], [-3.85, 11.35, 42.09], [-5.09, 5.19, 41.68], [-3.01, 8.12, 41.68], [-2.71, 10.06, 41.35], [-3.55, 6.17, 41.34], [-4.33, 3.57, 40.61], [-4.76, 8.35, 40.42], [-5.54, 5.75, 39.69], [-2.24, 7.72, 39.68], [-1.94, 9.66, 39.35], [-4.01, 6.73, 39.35], [-1.1, 6.44, 38.94], [-7.31, 6.43, 38.94], [-2.87, 5.44, 38.6], [-3.71, 10.34, 38.59], [-4.49, 7.74, 37.87], [-4.92, 3.73, 37.68], [-1.56, 7.0, 36.95], [-6.55, 6.03, 36.94], [-2.1, 5.04, 36.61], [-4.16, 10.9, 36.6], [-5.41, 4.75, 36.19], [-3.33, 7.67, 36.19], [-3.02, 9.62, 35.86], [-3.87, 5.72, 35.85], [-0.53, 8.98, 35.14], [-5.08, 7.91, 34.91], [-5.88, 5.33, 34.21], [-2.58, 7.27, 34.18], [-2.29, 9.23, 33.91], [-4.35, 6.29, 33.84], [-1.43, 5.99, 33.47], [-7.65, 5.98, 33.43], [-3.2, 4.97, 33.17], [-4.02, 9.89, 33.11], [-4.79, 7.27, 32.33], [-1.08, 9.14, 32.29], [-1.89, 6.49, 31.45], [-6.87, 5.59, 31.41], [-2.59, 4.58, 31.27], [-4.44, 10.46, 31.09], [-5.68, 4.18, 30.8], [-3.52, 7.24, 30.58], [-3.3, 9.2, 30.37], [-4.23, 5.3, 30.29], [-0.79, 8.62, 29.8]], "relaxed_positions_A": [[-4.14, 6.3, 8.06], [-2.06, 7.45, 7.42], [-2.07, 8.83, 9.51], [-4.14, 10.28, 9.68], [-4.14, 5.91, 11.75], [-2.07, 7.37, 11.65], [-2.07, 8.79, 13.76], [-4.15, 10.26, 13.76], [-4.15, 5.86, 15.83], [-2.07, 7.33, 15.83], [-2.07, 8.79, 17.9], [-4.15, 10.26, 17.9], [-4.15, 5.86, 19.98], [-2.07, 7.33, 19.98], [-2.07, 8.79, 22.05], [-4.15, 10.26, 22.05], [-4.27, 5.88, 24.08], [-2.13, 7.23, 24.05], [-2.3, 8.52, 26.24], [-4.11, 10.3, 26.17], [-4.39, 5.49, 27.97], [-2.35, 6.89, 28.11], [0.01, 0.44, 8.06], [-6.21, 7.45, 7.42], [2.08, 2.96, 9.51], [0.01, 4.42, 9.68], [0.0, 0.05, 11.75], [-6.21, 7.37, 11.65], [2.07, 2.93, 13.76], [0.0, 4.4, 13.76], [0.0, 0.0, 15.83], [-6.22, 7.33, 15.83], [2.07, 2.93, 17.9], [0.0, 4.4, 17.9], [0.0, 0.0, 19.98], [-6.22, 7.33, 19.98], [2.07, 2.93, 22.05], [0.0, 4.4, 22.05], [-8.26, 5.88, 24.08], [-6.25, 7.43, 24.21], [-6.16, 8.83, 26.38], [0.15, 4.55, 26.22], [-0.02, 0.48, 27.79], [-6.09, 7.33, 28.45], [0.01, 6.3, 8.06], [-2.06, 1.59, 7.42], [-2.07, 2.96, 9.51], [-4.14, 4.42, 9.68], [0.0, 5.91, 11.75], [-2.07, 1.51, 11.65], [-2.07, 2.93, 13.76], [-4.15, 4.4, 13.76], [0.0, 5.86, 15.83], [-2.07, 1.47, 15.83], [-2.07, 2.93, 17.9], [-4.15, 4.4, 17.9], [0.0, 5.86, 19.98], [-2.07, 1.47, 19.98], [-2.07, 2.93, 22.05], [-4.15, 4.4, 22.05], [0.06, 5.93, 24.07], [-2.02, 1.52, 24.12], [-2.0, 3.29, 25.97], [-4.37, 4.14, 25.94], [0.1, 6.42, 27.97], [-2.04, 1.99, 28.11], [-0.1, 1.65, 48.6], [3.27, 4.87, 47.95], [-1.76, 4.04, 47.98], [-5.68, 8.87, 47.47], [-3.62, 3.09, 47.62], [-0.68, 2.74, 47.3], [1.64, 5.64, 47.03], [-2.38, 1.73, 46.98], [0.89, 3.77, 46.89], [0.1, 1.07, 46.1], [-0.27, 5.89, 45.91], [-1.1, 3.3, 45.21], [2.22, 5.25, 45.13], [-1.61, 1.36, 44.86], [0.43, 4.23, 44.86], [-4.92, 9.82, 44.43], [-2.86, 3.94, 44.44], [1.6, 2.96, 44.14], [0.77, 7.84, 44.08], [-0.04, 5.25, 43.38], [-0.46, 1.24, 43.18], [2.9, 4.51, 42.45], [-2.09, 3.54, 42.44], [-5.93, 8.42, 42.11], [0.3, 8.41, 42.11], [-0.94, 2.26, 41.7], [1.14, 5.19, 41.7], [1.44, 7.13, 41.36], [0.59, 3.23, 41.35], [-0.19, 0.63, 40.63], [-0.62, 5.42, 40.44], [-1.4, 2.82, 39.71], [1.9, 4.78, 39.7], [2.2, 6.73, 39.37], [0.14, 3.79, 39.36], [-5.25, 9.36, 38.95], [-3.17, 3.5, 38.95], [1.28, 2.51, 38.62], [0.43, 7.4, 38.61], [-0.35, 4.81, 37.88], [-0.78, 0.8, 37.69], [2.59, 4.06, 36.97], [-2.4, 3.09, 36.95], [-6.25, 7.97, 36.62], [-0.02, 7.96, 36.62], [-1.26, 1.81, 36.21], [0.82, 4.74, 36.21], [1.12, 6.68, 35.88], [0.27, 2.78, 35.87], [3.63, 6.05, 35.14], [-0.93, 4.98, 34.94], [-1.73, 2.38, 34.24], [1.57, 4.34, 34.17], [1.9, 6.28, 33.86], [-0.19, 3.33, 33.89], [-5.56, 8.93, 33.43], [-3.51, 3.01, 33.5], [0.96, 2.07, 33.14], [0.13, 6.93, 33.1], [-0.72, 4.35, 32.41], [3.03, 6.23, 32.18], [2.31, 3.56, 31.44], [-2.73, 2.61, 31.41], [-6.61, 7.51, 31.11], [-0.3, 7.48, 31.1], [-1.49, 1.39, 30.64], [0.58, 4.28, 30.92], [0.65, 6.13, 30.28], [-0.07, 2.45, 30.47], [3.28, 5.61, 29.72], [-4.25, 4.59, 48.6], [-0.88, 7.8, 47.95], [-5.9, 6.97, 47.98], [-1.54, 5.94, 47.47], [-7.77, 6.03, 47.62], [-4.83, 5.67, 47.3], [-2.51, 8.57, 47.03], [-6.52, 4.66, 46.98], [-3.26, 6.7, 46.89], [-4.04, 4.0, 46.1], [-4.41, 8.82, 45.91], [-5.25, 6.23, 45.21], [-1.92, 8.18, 45.13], [-5.75, 4.29, 44.86], [-3.71, 7.16, 44.86], [-0.77, 6.89, 44.43], [-7.0, 6.87, 44.44], [-2.54, 5.89, 44.14], [-3.37, 10.77, 44.08], [-4.19, 8.18, 43.38], [-4.6, 4.18, 43.18], [-1.24, 7.44, 42.45], [-6.23, 6.47, 42.44], [-1.78, 5.48, 42.11], [-3.85, 11.34, 42.11], [-5.09, 5.19, 41.7], [-3.01, 8.12, 41.7], [-2.71, 10.06, 41.36], [-3.55, 6.16, 41.35], [-4.34, 3.57, 40.63], [-4.76, 8.35, 40.44], [-5.54, 5.75, 39.71], [-2.25, 7.72, 39.7], [-1.94, 9.66, 39.37], [-4.01, 6.72, 39.36], [-1.1, 6.43, 38.95], [-7.31, 6.43, 38.95], [-2.87, 5.44, 38.62], [-3.71, 10.33, 38.61], [-4.49, 7.74, 37.88], [-4.92, 3.73, 37.69], [-1.56, 6.99, 36.97], [-6.55, 6.03, 36.95], [-2.1, 5.04, 36.62], [-4.16, 10.89, 36.62], [-5.41, 4.74, 36.21], [-3.33, 7.67, 36.21], [-3.02, 9.61, 35.88], [-3.87, 5.71, 35.87], [-0.53, 8.97, 35.15], [-5.08, 7.9, 34.91], [-5.88, 5.33, 34.23], [-2.58, 7.27, 34.19], [-2.29, 9.22, 33.91], [-4.35, 6.29, 33.85], [-1.43, 6.0, 33.48], [-7.64, 5.98, 33.44], [-3.2, 4.97, 33.18], [-4.02, 9.89, 33.12], [-4.79, 7.27, 32.34], [-1.08, 9.15, 32.29], [-1.9, 6.5, 31.46], [-6.87, 5.59, 31.42], [-2.6, 4.59, 31.27], [-4.43, 10.46, 31.09], [-5.68, 4.18, 30.79], [-3.52, 7.24, 30.58], [-3.3, 9.2, 30.38], [-4.23, 5.3, 30.3], [-0.78, 8.62, 29.8]], "largest_force_eV_per_A": 0.036}, "notes_on_the_results": {"warnings": ["MgTiO₃'s bare levels, and so the dipole, are those of its partly filled plane, and may be far from a real surface's. So may the line-up, where the crystals hardly bond."]}, "run_times": ["structure search with the learned potential PET-MAD and D3 (206 atoms): 463 s on 16 vCPUs (AMD EPYC).", "r²SCAN+rVV10 potentials and edges of a bulk crystal in our DFT code, 2 runs (2 to 10 atoms): 5 to 13 s each on 16 vCPUs (AMD EPYC, Intel Xeon).", "HSE06 band edges of a bulk crystal in our DFT code, 2 runs (2 to 10 atoms): 7 s each on 16 vCPUs (AMD EPYC, Intel Xeon).", "r²SCAN+rVV10 relaxation of a slab in our DFT code, 3 runs (66 to 206 atoms): 29 to 275 s each on 16 vCPUs (AMD EPYC).", "r²SCAN+rVV10 single point of a slab in our DFT code, 3 runs (66 to 206 atoms): 47 to 311 s each on 16 vCPUs (AMD EPYC)."]}